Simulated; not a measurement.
{"material": "Pm-3m SrMnO₃(111) on R-3c Al₂O₃(01-12)", "family": "junctions of semiconductors and insulators", "design": {"substrate": "Al2O3", "film": "SrMnO3", "fit": 1}, "method": "One abrupt interface between two stoichiometric slabs in vacuum, at 0 K, with the film strained to the substrate. Indices are on the axes of each space group's standard setting. Each crystal was relaxed beforehand in r²SCAN+rVV10 in VASP. The learned potential PET-MAD ranked its faces and endings, and with D3 chose the arrangement, and but for magnetic metals and some other magnets set the film's thinning and inner displacements and each slab's far face, which DFT holds as they are. r²SCAN+rVV10 in our DFT code (PAW, 480 eV, dipole correction) relaxed up to 6 Å on each side of the interface, and the same atoms of each slab alone, for up to three pairs of endings. The values are those of the pair with the highest work of separation less the cost of its two cuts, which is the potential's less what the bare slabs gain in DFT. Band edges are those of the unstrained bulk crystals in HSE06, plus any spin–orbit shift from r²SCAN in VASP, lined up by the atoms' potentials in each slab's middle, and followed to the interface along any field there.", "check_against_measurements": {"summary": "The valence offsets were compared with published measurements on 103 pairs, whatever face was measured, and the conduction offsets on 40, many of them derived from measured gaps. They were 0.91 and 0.93 eV off (root mean square). Half of the valence offsets were within 0.38 eV, but 19 missed by over 1 eV, and the worst by 3.9 eV. Sorted afterwards, those with a face that is said to be made neutral by a partly filled plane, or with a warning of a field, did no better than predicting no change, and those with a gap of over 6 eV were about 1.2 eV off. The work and the dipole are unchecked. About a fifth of the library was added after this comparison: most of its magnets, ordered alloys and semimetals, every crystal of over 24 atoms, and those with Pr, Nd or a noble gas.", "properties": {"valence offset": {"bar": "missed, with a mean error in a change of 0.92 eV, against a bar of 0.35 and 1.76 for predicting no change", "least_change_taken_as_resolved": "0.95 eV"}, "conduction offset": {"bar": "missed, with a mean error in a change of 0.70 eV, against a bar of 0.35 and 1.42 for predicting no change", "least_change_taken_as_resolved": "0.95 eV"}}}, "known_limit": "Our DFT code often warns that a k-mesh, which is shifted off Γ, lacks the crystal's symmetry. For 107 bulk crystals with that warning, the HSE06 gaps were within 0.1 eV of VASP's. Its effect on the slabs is untested.", "warnings": ["HSE06 can miss a magnet's gap by over 1 eV. It makes those of iron(III)'s and chromium(III)'s oxides too wide, and those of manganese(II)'s compounds too narrow.", "Nothing tests how far the two crystals would react in time, or whether this interface could be grown. Other faces, endings or oxygen contents can give very different values."], "caution": "Some of these results are doubtful; see the notes after them.", "substrate": {"formula": "Al2O3", "space_group": "R-3c", "lattice_lengths_A": [4.749, 4.749, 12.952], "face": "(01-12)", "cells_in_the_ending": 1, "outer_planes_before_relaxing": "O₂, Al₂ at 0.4 Å, O₂ at 1.1 Å, Al₂ at 1.8 Å", "on_the_relaxed_bare_face": "each element's outermost atom lies at a depth of 0.0 Å for O and 0.4 Å for Al", "hse06_gap_eV": 8.2, "r2scan_rvv10_gap_without_spin_orbit_coupling_eV": 7.18, "spin_orbit_coupling_included": false, "bare_ionisation_energy_eV": 8.26, "bare_electron_affinity_eV": 0.06}, "film": {"formula": "SrMnO3", "space_group": "Pm-3m", "lattice_lengths_A": [3.789, 3.789, 3.789], "face": "(111)", "cells_in_the_ending": 2, "outer_planes_before_relaxing": "O₂, Mn₂ at 1.1 Å, Sr₂O₆ at 2.2 Å", "on_the_relaxed_bare_face": "each element's outermost atom lies at a depth of 0.0 Å for O, 0.1 Å for Sr and 1.4 Å for Mn", "space_group_note": "The group is that without the spins. The cell was relaxed in a magnetic order of lower symmetry.", "note": "The lattice lengths are the unstrained crystal's, and the bare levels the strained film's.", "hse06_gap_eV": 1.95, "r2scan_rvv10_gap_without_spin_orbit_coupling_eV": 0.97, "spin_orbit_coupling_included": false, "bare_ionisation_energy_eV": 5.36, "bare_electron_affinity_eV": 3.41}, "fit": "2 cells of SrMnO₃(111) on 2 of Al₂O₃(01-12), with [01-1] along [01-1-1], in 48.6 Å² and 210 atoms; the film is strained by +2.4% and −4.5% in the plane and +0.7% along its normal", "values": {"valence_offset_eV": 1.28, "conduction_offset_eV": -4.96, "work_of_separation_J_per_m2": 1.92, "shortest_distance_across_A": 1.71, "interface_dipole_eV": -1.61, "alignment": "straddling (type I), with the lower conduction edge in SrMnO₃ and the higher valence edge in SrMnO₃"}, "standard_errors": {}, "definitions": {"valence_offset_eV": "The film's valence edge less the substrate's.", "conduction_offset_eV": "The film's conduction edge less the substrate's.", "work_of_separation_J_per_m2": "The energy to part the interface into two relaxed slabs, with the film still strained.", "shortest_distance_across_A": "The shortest distance between an atom of the substrate and one of the film.", "interface_dipole_eV": "How far joining raises the film's levels against the substrate's, from where a common vacuum level puts them."}, "search": ["the learned potential PET-MAD, with D3's dispersion, relaxed 32 placings of 2 pairs of endings, and has a work of separation of 1.53 J/m² for this one", "Al₂O₃ ends, before relaxing and in one cell of its face, in O₂, Al₂ at 0.4 Å, O₂ at 1.1 Å, Al₂ at 1.8 Å", "SrMnO₃(111) is made neutral by a partly filled outer plane, and ends, before relaxing and in 2 cells of its face, in O₂, Mn₂ at 1.1 Å, Sr₂O₆ at 2.2 Å", "the potential has no spin, and was given Ge in place of Mn"], "other_endings": ["in the same DFT with SrMnO₃ ending in Sr₂O₄, Mn₂ at 1.1 Å, Sr₂O₆ at 2.2 Å, which ranks 1.04 J/m² behind: valence offset +0.46 eV, conduction offset −5.78 eV, dipole −2.37 eV and work of separation 1.12 J/m², with a bare ionisation energy of 5.43 eV for SrMnO₃ and O–Al nearest across (its joined cell's furthest atom, of O, moved 0.72 Å; less sure, for next to no gap in the joined cell, states deep in a bare slab's gap, a rearranged bare slab and an unsettled relaxation)"], "bonding": "shortest distance across 1.71 Å (O–Al, the film's atom first); contacts within 1.17 times their covalent radii and 0.7 Å of both atoms' shortest: O–Al 8.2 per nm² at 1.71–1.94 Å, Mn–O 6.2 per nm² at 1.78–2.06 Å, Sr–O 2.1 per nm² at 2.41 Å", "magnetism": ["bulk SrMnO₃ is antiferromagnetic, with 2.7 µB on Mn, which came lowest from 4 collinear starts in VASP's r²SCAN before it was relaxed, by 11 meV for each magnetic atom; longer and non-collinear orders weren't tried, and the real crystal's may differ", "in our DFT code's spheres, which differ from VASP's, its magnetic atoms nearest the interface have 2.2 to 2.4 µB on Mn, against 1.4 to 2.0 µB on Mn at the bare face; inside the slab they have 2.3 to 2.4 µB on Mn", "SrMnO₃'s cells are counted as magnetic ones, and its slab's moments needn't cancel", "SrMnO₃'s edges leave out spin–orbit coupling", "with spins started as in the bulk, the joined cell has −5.9 µB, and its parts −3.9"], "moments_of_the_structures_atoms_bohr_magnetons": [-0.0, -0.0, -0.0, -0.0, -0.0, -0.0, 0.0, 0.0, -0.0, -0.0, -0.0, 0.0, -0.0, 0.0, -0.0, -0.0, 0.0, 0.0, -0.0, -0.0, 0.0, -0.0, -0.0, 0.0, 0.0, -0.0, -0.0, -0.0, -0.0, 0.0, -0.0, -0.0, -0.0, -0.0, 0.0, 0.0, 0.0, 0.0, 0.0, -0.0, 0.0, -0.0, 0.0, -0.0, -0.0, -0.0, -0.0, -0.0, 0.0, 0.02, -0.0, -0.0, -0.0, 0.0, -0.0, -0.0, 0.0, 0.0, -0.0, 0.0, -0.0, -0.0, 0.0, 0.0, -0.0, -0.0, 0.0, 0.0, -0.0, -0.0, -0.0, 0.0, -0.0, 0.0, 0.0, -0.0, -0.0, -0.0, 0.0, -0.0, 0.0, 0.0, 0.0, -0.0, 0.0, -0.0, -0.0, -0.0, 0.0, -0.0, -0.0, 0.0, -0.0, -0.0, -0.0, 0.0, -0.0, -0.0, 0.02, -0.03, -0.0, -0.06, -0.06, -0.0, -0.05, -0.0, -2.08, -2.26, 0.09, -0.06, -0.05, 0.0, -0.02, 0.06, 0.06, -0.0, 2.16, 2.24, -0.0, 0.05, -0.01, -0.01, 0.0, 0.02, 0.0, 0.0, -2.36, -2.36, 0.01, -0.0, 0.0, -0.0, -0.01, -0.01, 0.0, -0.0, 2.34, 2.33, -0.0, -0.0, 0.0, 0.0, 0.0, -0.0, 0.0, 0.0, -2.35, -2.35, -0.0, -0.0, -0.0, 0.0, 0.0, -0.0, -0.0, -0.0, 2.35, 2.35, -0.0, 0.0, 0.0, 0.0, 0.0, -0.0, 0.0, -0.0, -2.34, -2.34, 0.0, -0.0, -0.0, 0.0, -0.0, 0.0, 0.0, -0.0, 2.35, 2.34, -0.0, 0.0, -0.01, -0.01, -0.0, -0.02, 0.01, 0.01, -2.35, -2.3, 0.04, 0.0, 0.01, 0.0, -0.04, -0.05, -0.04, -0.0, 2.23, 2.31, -0.0, -0.06, 0.02, 0.05, 0.0, 0.06, -0.01, -0.0, -2.37, -2.25, -0.04, -0.09], "structure": {"cell_A": [[0.0, 5.115, 0.0], [-9.498, 0.0, 0.0], [0.0, 0.0, 56.0]], "symbols": "O O Al Al O O Al Al O O O O Al Al O O Al Al O O O O Al Al O O Al Al O O O O Al Al O O Al Al O O O O Al Al O O Al Al O O O O Al Al O O Al Al O O O O Al Al O O Al Al O O O O Al Al O O Al Al O O O O Al Al O O Al Al O O O O Al Al O O Al Al O O Sr O O Sr O O Mn Mn O O O Sr O O O Sr Mn Mn Sr O O O Sr O O O Mn Mn O O O Sr O O O Sr Mn Mn Sr O O O Sr O O O Mn Mn O O O Sr O O O Sr Mn Mn Sr O O O Sr O O O Mn Mn O O O Sr O O O Sr Mn Mn Sr O O O Sr O O O Mn Mn O O O Sr O O O Sr Mn Mn Sr O O O Sr O O O Mn Mn O O", "substrate_atoms": 100, "positions_from_the_learned_potential_A": [[-1.61, 1.02, 7.23], [-0.77, 3.57, 7.23], [-0.13, 0.12, 7.63], [-2.24, 2.68, 7.63], [-3.3, 4.15, 8.14], [-3.82, 1.6, 8.14], [-2.39, 0.47, 8.92], [-4.73, 3.03, 8.92], [-0.73, 4.85, 9.37], [-1.64, 2.29, 9.37], [-4.01, 3.12, 10.64], [-3.11, 0.56, 10.64], [-2.37, 2.35, 11.03], [-0.0, 4.91, 11.03], [-0.92, 1.23, 11.74], [-1.45, 3.79, 11.74], [-4.75, 2.68, 12.44], [-2.37, 0.12, 12.44], [-3.1, 1.91, 12.8], [-4.02, 4.47, 12.8], [-1.65, 0.21, 14.14], [-0.73, 2.76, 14.14], [-0.0, 4.55, 14.5], [-2.37, 2.0, 14.5], [-3.29, 3.44, 15.21], [-3.83, 0.88, 15.21], [-2.37, 4.88, 15.92], [-4.75, 2.32, 15.92], [-0.73, 4.11, 16.27], [-1.65, 1.56, 16.27], [-4.02, 2.41, 17.62], [-3.1, 4.97, 17.62], [-2.37, 1.64, 17.97], [-0.0, 4.2, 17.97], [-0.91, 0.54, 18.65], [-1.45, 3.1, 18.67], [-4.74, 1.97, 19.44], [-2.38, 4.54, 19.4], [-3.09, 1.21, 19.74], [-4.05, 3.77, 19.75], [-1.62, 4.66, 21.04], [-0.66, 2.06, 21.07], [-0.05, 3.87, 21.47], [-2.28, 1.28, 21.48], [-3.24, 2.76, 22.03], [-3.76, 0.21, 22.22], [-2.33, 4.19, 23.0], [-4.54, 1.8, 22.91], [-0.7, 3.43, 23.13], [-1.6, 0.84, 23.25], [-6.36, 1.02, 7.23], [-5.51, 3.57, 7.23], [-4.88, 0.12, 7.63], [-6.99, 2.68, 7.63], [-8.05, 4.15, 8.14], [-8.57, 1.6, 8.14], [-7.14, 0.47, 8.92], [-9.48, 3.03, 8.92], [-5.48, 4.85, 9.37], [-6.39, 2.29, 9.37], [-8.76, 3.12, 10.64], [-7.86, 0.56, 10.64], [-7.12, 2.35, 11.03], [-4.75, 4.91, 11.03], [-5.67, 1.23, 11.74], [-6.2, 3.79, 11.74], [-9.5, 2.68, 12.44], [-7.12, 0.12, 12.44], [-7.85, 1.91, 12.8], [-8.77, 4.47, 12.8], [-6.4, 0.21, 14.14], [-5.48, 2.76, 14.14], [-4.75, 4.55, 14.5], [-7.12, 2.0, 14.5], [-8.04, 3.44, 15.21], [-8.58, 0.88, 15.21], [-7.12, 4.88, 15.92], [-9.5, 2.32, 15.92], [-5.48, 4.11, 16.27], [-6.4, 1.56, 16.27], [-8.77, 2.41, 17.62], [-7.85, 4.97, 17.62], [-7.12, 1.64, 17.97], [-4.75, 4.2, 17.97], [-5.67, 0.53, 18.69], [-6.21, 3.08, 18.69], [-0.02, 1.98, 19.38], [-7.11, 4.52, 19.39], [-7.87, 1.19, 19.7], [-8.74, 3.76, 19.78], [-6.38, 4.65, 21.15], [-5.51, 1.98, 21.14], [-4.68, 3.92, 21.5], [-7.19, 1.26, 21.34], [-7.96, 2.58, 22.31], [-8.5, 0.16, 22.19], [-7.07, 4.02, 22.84], [-9.46, 1.66, 23.01], [-5.41, 3.4, 23.15], [-7.22, 4.87, 24.34], [-0.3, 2.32, 48.63], [-7.79, 3.62, 48.41], [-7.78, 1.02, 48.43], [-5.7, 4.88, 48.68], [-5.27, 2.33, 48.44], [-1.46, 5.08, 48.77], [-2.21, 4.84, 47.26], [-6.88, 2.31, 47.66], [-8.83, 2.31, 46.19], [-1.71, 3.26, 46.62], [-1.51, 0.79, 46.04], [-8.56, 4.87, 46.44], [-3.91, 4.91, 46.91], [-6.3, 1.06, 46.22], [-6.28, 3.6, 46.2], [-4.06, 2.32, 46.28], [-0.8, 2.3, 45.16], [-5.71, 4.89, 45.09], [-2.41, 4.91, 43.94], [-2.42, 2.37, 44.1], [-0.03, 1.17, 43.89], [-0.13, 3.73, 44.12], [-7.26, 2.34, 44.13], [-7.19, 4.9, 44.01], [-4.73, 3.66, 44.09], [-4.75, 1.05, 44.1], [-4.05, 2.35, 42.94], [-8.8, 4.91, 42.94], [-0.89, 4.91, 41.84], [-3.26, 1.07, 41.84], [-3.26, 3.63, 41.84], [-0.89, 2.35, 41.84], [-5.64, 2.35, 41.84], [-8.01, 3.63, 41.84], [-8.01, 1.07, 41.84], [-5.64, 4.91, 41.84], [-2.47, 4.91, 40.74], [-7.22, 2.35, 40.74], [-4.05, 2.35, 39.64], [-4.05, 4.91, 39.64], [-1.68, 3.63, 39.64], [-1.68, 1.07, 39.64], [-8.8, 4.91, 39.64], [-8.8, 2.35, 39.64], [-6.43, 1.07, 39.64], [-6.43, 3.63, 39.64], [-5.63, 4.91, 38.54], [-0.89, 2.35, 38.54], [-2.47, 2.35, 37.44], [-4.84, 3.63, 37.43], [-4.84, 1.07, 37.43], [-2.47, 4.91, 37.44], [-7.22, 4.91, 37.44], [-0.1, 1.07, 37.43], [-0.1, 3.63, 37.43], [-7.22, 2.35, 37.44], [-4.05, 2.35, 36.33], [-8.8, 4.91, 36.33], [-5.64, 4.91, 35.23], [-5.64, 2.35, 35.23], [-3.26, 1.07, 35.23], [-3.26, 3.63, 35.23], [-0.89, 2.35, 35.23], [-0.89, 4.91, 35.23], [-8.01, 3.63, 35.23], [-8.01, 1.07, 35.23], [-7.22, 2.35, 34.13], [-2.47, 4.91, 34.13], [-4.05, 4.91, 33.03], [-6.43, 1.07, 33.03], [-6.43, 3.63, 33.03], [-4.05, 2.35, 33.03], [-8.8, 2.35, 33.03], [-1.68, 3.63, 33.03], [-1.68, 1.07, 33.03], [-8.8, 4.91, 33.03], [-5.63, 4.91, 31.93], [-0.89, 2.35, 31.93], [-7.22, 2.35, 30.83], [-7.22, 4.91, 30.83], [-4.84, 3.63, 30.83], [-4.84, 1.07, 30.83], [-2.47, 4.91, 30.83], [-2.47, 2.35, 30.83], [-0.1, 1.07, 30.83], [-0.1, 3.63, 30.83], [-8.88, 4.93, 29.67], [-4.03, 2.34, 29.75], [-5.68, 2.37, 28.72], [-8.11, 3.72, 28.42], [-8.2, 1.22, 28.59], [-5.63, 4.9, 28.69], [-0.98, 4.97, 28.65], [-3.36, 1.04, 28.61], [-3.28, 3.6, 28.61], [-0.99, 2.36, 28.66], [-7.12, 2.37, 27.63], [-2.54, 4.87, 27.44], [-8.88, 4.89, 26.12], [-9.31, 1.9, 24.89], [-6.63, 0.94, 26.65], [-6.51, 3.49, 26.36], [-4.24, 2.31, 26.41], [-4.26, 4.78, 26.52], [-1.43, 3.6, 26.54], [-1.9, 1.09, 26.37], [-1.49, 2.38, 25.16], [-5.8, 5.0, 25.41], [-2.89, 3.19, 24.48], [-4.93, 1.08, 24.44]], "relaxed_positions_A": [[-1.61, 1.02, 7.23], [-0.77, 3.57, 7.23], [-0.13, 0.12, 7.63], [-2.24, 2.68, 7.63], [-3.3, 4.15, 8.14], [-3.82, 1.6, 8.14], [-2.39, 0.47, 8.92], [-4.73, 3.03, 8.92], [-0.73, 4.85, 9.37], [-1.64, 2.29, 9.37], [-4.01, 3.12, 10.64], [-3.11, 0.56, 10.64], [-2.37, 2.35, 11.03], [-0.0, 4.91, 11.03], [-0.92, 1.23, 11.74], [-1.45, 3.79, 11.74], [-4.75, 2.68, 12.44], [-2.37, 0.12, 12.44], [-3.1, 1.91, 12.8], [-4.02, 4.47, 12.8], [-1.65, 0.21, 14.14], [-0.73, 2.76, 14.14], [0.0, 4.55, 14.5], [-2.37, 2.0, 14.5], [-3.29, 3.44, 15.21], [-3.83, 0.88, 15.21], [-2.37, 4.88, 15.92], [-4.75, 2.32, 15.92], [-0.73, 4.11, 16.27], [-1.65, 1.56, 16.27], [-4.02, 2.41, 17.62], [-3.1, 4.97, 17.62], [-2.37, 1.64, 17.97], [0.0, 4.2, 17.97], [-0.91, 0.53, 18.68], [-1.45, 3.1, 18.7], [-4.74, 1.99, 19.44], [-2.37, 4.55, 19.41], [-3.09, 1.22, 19.75], [-4.04, 3.81, 19.74], [-1.61, 4.68, 21.11], [-0.67, 2.08, 21.12], [-0.06, 3.85, 21.51], [-2.32, 1.31, 21.46], [-3.23, 2.83, 21.97], [-3.74, 0.27, 22.27], [-2.41, 4.22, 23.01], [-4.31, 2.0, 23.21], [-0.8, 3.41, 23.31], [-1.6, 0.91, 23.34], [-6.36, 1.02, 7.23], [-5.51, 3.57, 7.23], [-4.88, 0.12, 7.63], [-6.99, 2.68, 7.63], [-8.05, 4.15, 8.14], [-8.57, 1.6, 8.14], [-7.14, 0.47, 8.92], [-9.48, 3.03, 8.92], [-5.48, 4.85, 9.37], [-6.39, 2.29, 9.37], [-8.76, 3.12, 10.64], [-7.86, 0.56, 10.64], [-7.12, 2.35, 11.03], [-4.75, 4.91, 11.03], [-5.67, 1.23, 11.74], [-6.2, 3.79, 11.74], [-9.5, 2.68, 12.44], [-7.12, 0.12, 12.44], [-7.85, 1.91, 12.8], [-8.77, 4.47, 12.8], [-6.4, 0.21, 14.14], [-5.48, 2.76, 14.14], [-4.75, 4.55, 14.5], [-7.12, 2.0, 14.5], [-8.04, 3.44, 15.21], [-8.58, 0.88, 15.21], [-7.12, 4.88, 15.92], [-9.5, 2.32, 15.92], [-5.48, 4.11, 16.27], [-6.4, 1.56, 16.27], [-8.77, 2.41, 17.62], [-7.85, 4.97, 17.62], [-7.12, 1.64, 17.97], [-4.75, 4.2, 17.97], [-5.68, 0.54, 18.7], [-6.21, 3.1, 18.68], [-0.02, 1.99, 19.4], [-7.12, 4.53, 19.39], [-7.88, 1.2, 19.72], [-8.74, 3.75, 19.8], [-6.38, 4.71, 21.17], [-5.53, 2.12, 21.09], [-4.7, 3.93, 21.48], [-7.12, 1.33, 21.33], [-7.98, 2.62, 22.3], [-8.53, 0.14, 22.2], [-7.08, 4.06, 22.82], [-9.38, 1.59, 23.03], [-5.41, 3.49, 23.21], [-7.28, 4.89, 24.33], [-0.3, 2.22, 48.49], [-7.78, 3.52, 48.28], [-7.78, 0.92, 48.3], [-5.7, 4.78, 48.55], [-5.27, 2.23, 48.3], [-1.46, 4.98, 48.64], [-2.21, 4.74, 47.12], [-6.88, 2.22, 47.53], [-8.83, 2.21, 46.06], [-1.71, 3.16, 46.48], [-1.51, 0.69, 45.9], [-8.55, 4.77, 46.3], [-3.91, 4.81, 46.77], [-6.3, 0.96, 46.08], [-6.27, 3.5, 46.06], [-4.06, 2.22, 46.14], [-0.8, 2.2, 45.03], [-5.71, 4.79, 44.96], [-2.41, 4.81, 43.81], [-2.42, 2.27, 43.96], [-0.03, 1.07, 43.76], [-0.12, 3.63, 43.98], [-7.25, 2.24, 44.0], [-7.19, 4.8, 43.88], [-4.73, 3.56, 43.95], [-4.75, 0.95, 43.97], [-4.05, 2.25, 42.8], [-8.8, 4.81, 42.8], [-0.88, 4.81, 41.71], [-3.26, 0.97, 41.7], [-3.26, 3.53, 41.7], [-0.88, 2.25, 41.7], [-5.63, 2.25, 41.71], [-8.01, 3.53, 41.7], [-8.01, 0.97, 41.7], [-5.63, 4.81, 41.7], [-2.47, 4.81, 40.6], [-7.22, 2.25, 40.6], [-4.05, 2.25, 39.5], [-4.05, 4.81, 39.5], [-1.68, 3.53, 39.5], [-1.68, 0.97, 39.5], [-8.8, 4.81, 39.5], [-8.8, 2.25, 39.5], [-6.43, 0.97, 39.5], [-6.43, 3.53, 39.5], [-5.63, 4.81, 38.4], [-0.88, 2.25, 38.4], [-2.47, 2.25, 37.3], [-4.84, 3.53, 37.3], [-4.84, 0.97, 37.3], [-2.47, 4.81, 37.3], [-7.22, 4.81, 37.3], [-0.09, 0.97, 37.3], [-0.09, 3.53, 37.3], [-7.22, 2.25, 37.3], [-4.05, 2.25, 36.2], [-8.8, 4.81, 36.2], [-5.63, 4.81, 35.1], [-5.63, 2.25, 35.1], [-3.26, 0.97, 35.1], [-3.26, 3.53, 35.1], [-0.88, 2.25, 35.1], [-0.88, 4.81, 35.1], [-8.01, 3.53, 35.1], [-8.01, 0.97, 35.1], [-7.22, 2.25, 34.0], [-2.47, 4.81, 34.0], [-4.05, 4.81, 32.9], [-6.43, 0.97, 32.89], [-6.43, 3.53, 32.89], [-4.05, 2.25, 32.89], [-8.8, 2.25, 32.9], [-1.68, 3.53, 32.89], [-1.68, 0.97, 32.89], [-8.8, 4.81, 32.89], [-5.63, 4.81, 31.79], [-0.88, 2.25, 31.79], [-7.22, 2.25, 30.69], [-7.22, 4.81, 30.69], [-4.84, 3.53, 30.69], [-4.84, 0.97, 30.69], [-2.47, 4.81, 30.69], [-2.47, 2.25, 30.69], [-0.09, 0.97, 30.69], [-0.09, 3.53, 30.69], [-8.86, 4.84, 29.52], [-3.99, 2.25, 29.63], [-5.7, 2.27, 28.58], [-8.08, 3.6, 28.3], [-8.19, 1.1, 28.47], [-5.61, 4.8, 28.59], [-0.91, 4.85, 28.49], [-3.31, 0.94, 28.52], [-3.23, 3.5, 28.51], [-0.96, 2.27, 28.49], [-7.1, 2.26, 27.47], [-2.54, 4.79, 27.26], [-8.9, 4.81, 26.1], [-9.21, 1.79, 24.86], [-6.55, 0.75, 26.58], [-6.47, 3.33, 26.21], [-4.18, 2.2, 26.43], [-4.14, 4.69, 26.42], [-1.5, 3.52, 26.29], [-1.87, 1.04, 26.23], [-1.48, 2.27, 24.89], [-5.79, 4.86, 25.3], [-3.12, 3.02, 24.35], [-5.03, 1.07, 24.45]], "largest_force_eV_per_A": 0.076}, "notes_on_the_results": {"warnings": ["Alone, the slab of SrMnO₃ has states deep in its gap, as a face that isn't fully reconstructed does. Its bare levels, the dipole and the work may therefore be far from a real surface's, and so may the line-up where the crystals hardly bond.", "The joined cell has rearranged, moving an atom of O in Al₂O₃ by 1.8 Å and an atom of O in SrMnO₃ by 1.6 Å, and another search could end elsewhere.", "The crystals have begun to react or mix, and the values include that. These atoms have lost at least half of their shortest bonds to their own crystal, and are bonded to the other: 1 O of Al₂O₃ (from Al to Mn).", "Alone, the slab of SrMnO₃ has rearranged, moving an atom of Sr by 2.7 Å. Its bare levels are that slab's, and the work is measured against it."]}, "run_times": ["structure search with the learned potential PET-MAD and D3 (210 atoms): 695 s on 16 vCPUs (Intel Xeon).", "r²SCAN+rVV10 potentials and edges of a bulk crystal in our DFT code, 2 runs (10 atoms): 8 to 9 s each on 16 vCPUs (AMD EPYC).", "HSE06 band edges of a bulk crystal in our DFT code, 2 runs (10 atoms): 10 to 20 s each on 16 vCPUs (AMD EPYC, Intel Xeon).", "r²SCAN+rVV10 relaxation of a slab in our DFT code, 8 runs (100 to 210 atoms): 43 to 4,552 s each on 16 vCPUs (AMD EPYC).", "r²SCAN+rVV10 single point of a slab in our DFT code, 5 runs (100 to 210 atoms): 21 to 856 s each on 16 vCPUs (AMD EPYC)."]}